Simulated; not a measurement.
{"property": "segregation of a dopant, solute or vacancy to a planar fault", "host": "AlP", "host_structure": "zinc-blende", "fault": "intrinsic stacking fault on (1 1 1)", "guest": "interstitial Na, at a charge of +1", "series": ["Interstitials at the intrinsic stacking fault on (1 1 1) in zinc-blende AlP"], "definition": "A segregation energy is that of the cell with the guest at a site, less that with it at the reference, 10.7 Å from the fault's middle. A negative one means that the fault binds the guest. The cell has a uniform background of opposite charge, and no free carriers. The record is for this charge alone, which needn't be the stable one. The fault is polar: in r²SCAN an electron's potential energy steps by +0.069 eV across it, as the height rises towards the cation face. So a positive guest lies 0.069 eV higher anywhere below the fault, until free carriers screen the step. Its energies are shifted to count from the crystal on the other side, with the repeated cell's own field taken out. Every method takes r²SCAN's step, so they agree more than they otherwise would. ", "method": "r²SCAN in VASP 6.6.1, with plane waves and PAW, in a fixed periodic cell of 192 sites, in which the faults lie 25 Å apart and the guest 13.4 Å from its images. The learned potential PET-MAD, which knows no charge, relaxed 31 starts, in the empty spheres and bonds near the fault and far from it. r²SCAN relaxed every atom from 17 starts, among them the potential's lowest forms, shaken and without symmetry. It took the PAW files P, Al and Na_pv, and our own optimiser moved the atoms. Any Bader charges are critic2's, on VASP's grid, and any moments are within the PAW spheres. The plane waves had a cutoff of 350 eV, with Gaussian smearing of 0.01 eV, and energies are taken to zero width. The k-mesh was 2×2×1, shifted off Γ. Each final structure was run with and without spin, unless it had closed shells and a gap of over 0.4 eV, and the lower state kept. HSE06 and PBEsol repeated the main sites as single points on r²SCAN's structures, at 350 and 350 eV. The structures were scaled by 1.000 for PBEsol, which brings the pure host to that functional's own volume. HSE06 began from r²SCAN's spin, at the one k-point (¼, ¼, ¼) and with a coarser grid for the orbitals, and its energies add r²SCAN's change from those to its own mesh and grid. There is no spin–orbit coupling, and no vibration or temperature. Neighbours are listed out to 2.89 Å, or to 1.22 times the nearest one's distance if that is more. The clean fault's and the perfect crystal's values are from smaller cells, with their own meshes and cutoffs. VASP's warning BRMIX is harmless where it comes from starting a charged cell with neutral atoms' densities.", "known_errors": "No segregation energy has been checked against a measurement. Wider or longer cells moved ten guests' energies by 0.003 eV (3%) on average, and at most by 0.019. A search with about three times the starts, and harder shakes, changed one of 32 cases drawn at random by over 0.01 eV: an interstitial H, by 0.08. None of those guests had a lone pair. Any checks and tests that are quoted were made in another program, our DFT code, on like cells. On 33 cases in semiconductors, the two programs' segregation energies differed on average by 0.005 eV (2%) in r²SCAN and 0.004 (2%) in HSE06, and at most by 0.04 of 1.5 eV.", "segregation_energy_on_the_lowest_site_found_in_the_fault's_own_layers_eV": {"r2SCAN": -0.61, "HSE06": -0.592, "PBEsol": -0.573}, "agreement": "The methods agree on the sign. They span 0.037, or 6% of their mean size.", "sites": [{"height_ang": 1.52, "segregation_energy_eV": {"r2SCAN": -0.61, "HSE06": -0.592, "PBEsol": -0.573}, "r2SCAN": {"neighbours_ang": "3 P at 2.613, 3 Al at 2.680, 3 P at 2.920, 3 Al at 3.079", "bader_charge_e": 0.8, "gap_on_a_mesh_that_misses_the_band_edges_eV": 2.26}}, {"height_ang": -1.64, "segregation_energy_eV": {"r2SCAN": -0.578}, "r2SCAN": {"neighbours_ang": "3 P at 2.611, 3 Al at 2.681, 3 P at 2.926, 3 Al at 3.078", "bader_charge_e": 0.8, "gap_on_a_mesh_that_misses_the_band_edges_eV": 2.22}}, {"height_ang": 4.35, "segregation_energy_eV": {"r2SCAN": -0.007}, "r2SCAN": {"neighbours_ang": "4 Al at 2.579, 6 P at 2.741", "bader_charge_e": 0.8, "gap_on_a_mesh_that_misses_the_band_edges_eV": 2.23}}, {"height_ang": -4.36, "segregation_energy_eV": {"r2SCAN": 0.117}, "r2SCAN": {"neighbours_ang": "4 P at 2.468, 3 Al at 2.843, 3 Al at 2.847", "bader_charge_e": 0.8, "gap_on_a_mesh_that_misses_the_band_edges_eV": 2.16}}, {"height_ang": -5.14, "segregation_energy_eV": {"r2SCAN": 0.059}, "r2SCAN": {"neighbours_ang": "4 Al at 2.579, 3 P at 2.740, 3 P at 2.744", "bader_charge_e": 0.8, "gap_on_a_mesh_that_misses_the_band_edges_eV": 2.15}}, {"height_ang": -10.66, "segregation_energy_eV": {"r2SCAN": 0.13}, "r2SCAN": {"neighbours_ang": "3 P at 2.466, 1 P at 2.476, 3 Al at 2.838, 3 Al at 2.848", "bader_charge_e": 0.8, "gap_on_a_mesh_that_misses_the_band_edges_eV": 2.07}}, {"height_ang": 10.67, "role": "the reference", "stands_at_eV": 0.0, "r2SCAN": {"neighbours_ang": "4 Al at 2.578, 6 P at 2.742", "bader_charge_e": 0.8, "gap_on_a_mesh_that_misses_the_band_edges_eV": 2.1}}, {"height_ang": -11.46, "segregation_energy_eV": {"r2SCAN": 0.07}, "r2SCAN": {"neighbours_ang": "4 Al at 2.578, 6 P at 2.742", "bader_charge_e": 0.8, "gap_on_a_mesh_that_misses_the_band_edges_eV": 2.08}}, {"height_ang": 11.47, "segregation_energy_eV": {"r2SCAN": 0.06}, "r2SCAN": {"neighbours_ang": "3 P at 2.466, 1 P at 2.475, 3 Al at 2.839, 3 Al at 2.847", "bader_charge_e": 0.8, "gap_on_a_mesh_that_misses_the_band_edges_eV": 2.08}}], "clean_fault_r2SCAN": {"energy_mJ_per_m2": 22.9, "expansion_along_the_normal_ang": 0.022, "volume_for_each_site_ang3": 20.5}, "perfect_crystal_r2SCAN": {"space_group": "F-43m (216)", "unstrained_cell_to_which_the_indices_refer": {"a_ang": 5.472, "b_ang": 5.472, "c_ang": 5.472, "alpha": 90.0, "beta": 90.0, "gamma": 90.0}, "bulk_modulus_at_fixed_shape_and_sites_GPa": 91, "unstrained_gap_on_its_own_denser_mesh_eV": 1.92}, "structures_r2SCAN": {"about": "The atoms are those nearest the guest, in Å from it, with z along the fault's normal.", "cell_ang": [[11.608, -6.702, 0.0], [0.0, 13.404, 0.0], [0.0, 0.0, 25.297]], "at_a_height_of_1.52_ang": ["Na 0.000 0.000 0.000", "P -1.984 -1.144 1.258", "P -0.001 2.291 1.258", "P 1.983 -1.144 1.258", "Al 2.079 -1.201 -1.189", "Al -2.081 -1.201 -1.189", "Al -0.001 2.402 -1.189", "P 1.918 1.108 -1.902", "P -1.920 1.108 -1.901", "P -0.001 -2.216 -1.901", "Al 0.000 -2.276 2.073", "Al 1.972 1.139 2.072", "Al -1.973 1.140 2.073"], "at_the_reference": ["Na 0.000 0.000 0.000", "Al 2.102 1.214 -0.863", "Al -2.104 1.214 -0.864", "Al 0.000 -2.429 -0.864", "Al -0.001 0.000 2.580", "P 1.938 1.120 1.581", "P -1.940 1.119 1.580", "P -0.001 -2.240 1.580", "P 1.935 -1.117 -1.592", "P -0.001 2.235 -1.591", "P -1.936 -1.118 -1.591"]}, "run_times": ["r²SCAN relaxation of the perfect crystal, in VASP (2 atoms): 87 s on 16 vCPUs (Intel Xeon).", "r²SCAN relaxation of a fault, with single points of it and of the perfect crystal, in VASP, 2 runs (16 to 28 atoms): 332 to 987 s each on 32 vCPUs (AMD EPYC, Intel Xeon).", "a search of a guest's sites and forms on the learned potential PET-MAD (192 atoms): 137 s on 16 vCPUs (Intel Xeon).", "r²SCAN runs of the wide cell without a guest, in VASP, 2 runs (192 atoms): 559 to 2,170 s each on 32 vCPUs (AMD EPYC).", "r²SCAN relaxation and single point of a guest at one site, in VASP, 17 runs (193 atoms): 1,588 to 4,407 s each on 32 vCPUs (AMD EPYC, Intel Xeon).", "HSE06 single points on r²SCAN's structures, in VASP, 2 runs (193 atoms): 1,202 to 1,449 s each on 32 vCPUs (AMD EPYC).", "PBEsol search for the perfect crystal's volume, in VASP (2 atoms): 7 s on 16 vCPUs (Intel Xeon).", "PBEsol single points on r²SCAN's structures, in VASP, 2 runs (193 atoms): 221 to 278 s each on 32 vCPUs (AMD EPYC)."]}